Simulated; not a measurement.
{"material": "I4/mmm TiH₂(101) on P4/nmm TmOI(001)", "family": "metals on semiconductors and insulators", "design": {"substrate": "TmOI", "film": "TiH2", "fit": 1}, "method": "One abrupt interface between two stoichiometric slabs in vacuum, at 0 K, with the film strained to the substrate. Indices are on the axes of each space group's standard setting. Each crystal was relaxed beforehand in r²SCAN+rVV10 in VASP. The learned potential PET-MAD ranked its faces and endings, and with D3 chose the arrangement, and but for magnetic metals and some other magnets set the film's thinning and inner displacements and each slab's far face, which DFT holds as they are. r²SCAN+rVV10 in our DFT code (PAW, 480 eV, dipole correction) relaxed up to 6 Å on each side of the interface, and the same atoms of each slab alone, for up to three pairs of endings. The values are those of the pair with the highest work of separation less the cost of its two cuts, which is the potential's less what the bare slabs gain in DFT. Band edges are those of the unstrained bulk crystals in HSE06, plus any spin–orbit shift from r²SCAN in VASP, lined up by the atoms' potentials in each slab's middle, and followed to the interface along any field there.", "check_against_measurements": {"summary": "The barriers were compared with published measurements on 249 pairs, whatever face was measured and with a pair's two barriers related by its measured gap, and were 0.45 eV off for electrons and 0.53 for holes (root mean square), with the largest misses on wide gaps. Their differences between two substrates under one metal beat predicting none, though for electrons only narrowly without the gaps of over 5 eV, but those between two metals on one substrate didn't: they were 0.44 eV off against 0.38, though 70% of those measured at 0.2 eV or more had the right sign. The works were compared with those of 62 pairs, mostly from liquid drops on ceramics or glass and then raised by 28% (the median by which the solid metals' calculated surface energies exceed their liquids' measured surface tensions), and were 0.76 J/m² too high on average, most of all on nitrides, SiC and diamond, and their differences were worse than predicting none (1.04 against 0.54 J/m²). The dipole is unchecked. Where two metals' barriers were calculated to differ by 0.65 eV or more, the measured difference was typically a third of that, so a ranking of metals is the calculation's, and may not hold in real contacts. The 25 electron barriers that were calculated at 0.6 eV or less, with 1.5 eV or more for holes, were 0.5 eV too low on average. About a fifth of the library was added after this comparison: most of its magnets, ordered alloys and semimetals, every crystal of over 24 atoms, and those with Pr, Nd or a noble gas. Eleven electron barriers with those metals, seven of them Cr's, were then 0.77 eV off, or 0.43 without Cr on BN, which was 2.2 eV too low. Three more were stopped unfinished.", "properties": {"electron barrier": {"bar": "missed, with an error in a change of substrate of 0.63 eV, against a bar of 0.40 and 1.31 for predicting no change", "least_change_taken_as_resolved": "0.65 eV"}, "hole barrier": {"bar": "missed, with an error in a change of substrate of 0.80 eV, against a bar of 0.40 and 1.71 for predicting no change", "least_change_taken_as_resolved": "0.8 eV"}}, "failed": {"a barrier's change between two metals on one substrate": "an error of 0.44 eV, against a bar of 0.40 and 0.38 for predicting no change", "work of separation": "an error in a change of 1.04 J/m², against a bar of 0.45 and 0.54 for predicting no change"}}, "known_limit": "Against measurements of liquid metals on crystals with a gap, this method's works of separation did worse than predicting no change. They are those of ideal, clean faces, and can be many times the measured ones, above all on diamond, SiC and nitrides. Where our DFT code holds a lanthanide's 4f shell in the core, it uses pslibrary's PAW files with an added f projector. That projector was set by agreement with VASP, so a repeat in VASP isn't wholly independent.", "warnings": ["The 4f electrons of Tm are held in the core, as for a trivalent atom, by pslibrary's PAW files with an added f projector that was set by agreement with VASP.", "Nothing tests how far the two crystals would react in time, or whether this interface could be grown. Other faces, endings or oxygen contents can give very different values."], "substrate": {"formula": "TmOI", "space_group": "P4/nmm", "lattice_lengths_A": [3.853, 3.853, 9.14], "face": "(001)", "cells_in_the_ending": 1, "outer_planes_before_relaxing": "I, Tm at 1.9 Å, O₂ at 3.0 Å", "on_the_relaxed_bare_face": "each element's outermost atom lies at a depth of 0.0 Å for I, 1.9 Å for Tm and 2.9 Å for O", "hse06_gap_eV": 4.01, "r2scan_rvv10_gap_without_spin_orbit_coupling_eV": 3.72, "spin_orbit_coupling_included": true, "bare_ionisation_energy_eV": 6.48, "bare_electron_affinity_eV": 2.47}, "film": {"formula": "TiH2", "space_group": "I4/mmm", "lattice_lengths_A": [3.194, 3.194, 4.168], "face": "(101)", "cells_in_the_ending": 1, "outer_planes_before_relaxing": "H, Ti at 0.6 Å, H at 1.3 Å, H at 2.5 Å", "on_the_relaxed_bare_face": "each element's outermost atom lies at a depth of 0.0 Å for H and 0.8 Å for Ti", "note": "The lattice lengths are the unstrained crystal's, and the bare levels the strained film's.", "bare_work_function_eV": 3.93}, "fit": "5 cells of TiH₂(101) on 3 of TmOI(001), with [10-1] along [110], in 44.5 Å² and 96 atoms; the film is strained by +3.8% and +2.4% in the plane and −3.6% along its normal", "values": {"electron_barrier_eV": 0.88, "hole_barrier_eV": 3.14, "work_of_separation_J_per_m2": 0.31, "shortest_distance_across_A": 3.03, "interface_dipole_eV": 0.58}, "standard_errors": {}, "definitions": {"electron_barrier_eV": "The substrate's conduction edge less the Fermi level.", "hole_barrier_eV": "The Fermi level less the substrate's valence edge.", "work_of_separation_J_per_m2": "The energy to part the interface into two relaxed slabs, with the film still strained.", "shortest_distance_across_A": "The shortest distance between an atom of the substrate and one of the film.", "interface_dipole_eV": "How far joining raises the film's levels against the substrate's, from where a common vacuum level puts them."}, "search": ["the learned potential PET-MAD, with D3's dispersion, relaxed 32 placings, and has a work of separation of 0.42 J/m² for this one", "TmOI ends, before relaxing and in one cell of its face, in I, Tm at 1.9 Å, O₂ at 3.0 Å", "TiH₂ ends, before relaxing and in one cell of its face, in H, Ti at 0.6 Å, H at 1.3 Å, H at 2.5 Å", "the potential has no spin, and was given Y in place of Tm"], "other_endings": [], "bonding": "shortest distance across 3.03 Å (H–I, the film's atom first); contacts within 1.17 times their covalent radii and 0.7 Å of both atoms' shortest: Ti–I 4.5 per nm² at 3.43–3.45 Å", "structure": {"cell_A": [[3.853, 3.853, 0.0], [-7.705, 3.853, 0.0], [0.0, 0.0, 40.32]], "symbols": "I Tm O O Tm I I Tm O O Tm I I Tm O O Tm I I Tm O O Tm I I Tm O O Tm I I Tm O O Tm I H Ti H H Ti H H Ti H H Ti H H Ti H H Ti H H Ti H H Ti H H Ti H H Ti H H Ti H H Ti H H Ti H H Ti H H Ti H H Ti H H Ti H H Ti H H Ti H H Ti H", "substrate_atoms": 36, "positions_from_the_learned_potential_A": [[-1.93, 3.85, 6.86], [-3.85, 5.78, 8.78], [-3.85, 3.85, 9.9], [-1.93, 5.78, 9.9], [-1.93, 3.85, 11.01], [-3.85, 5.78, 12.9], [-1.93, 3.85, 16.14], [-3.85, 5.78, 18.02], [-3.85, 3.86, 19.16], [-1.93, 5.78, 19.16], [-1.93, 3.86, 20.24], [-3.85, 5.75, 22.22], [-5.78, 3.85, 6.86], [0.0, 1.92, 8.78], [-3.85, 7.7, 9.9], [-5.78, 5.78, 9.9], [-5.78, 3.85, 11.01], [-0.0, 1.93, 12.9], [-5.78, 3.85, 16.14], [-0.0, 1.93, 18.02], [-3.85, 7.7, 19.16], [1.93, 1.93, 19.15], [-5.78, 3.86, 20.24], [0.01, 1.93, 22.13], [1.93, 3.85, 6.86], [0.0, 5.78, 8.78], [0.0, 3.85, 9.9], [-1.93, 1.92, 9.9], [1.93, 3.85, 11.01], [-3.85, 1.93, 12.9], [1.93, 3.85, 16.14], [-3.86, 1.93, 18.02], [-0.0, 3.86, 19.16], [-1.93, 1.93, 19.16], [1.92, 3.86, 20.23], [-0.03, 5.79, 22.21], [-2.09, 4.52, 33.46], [-0.8, 5.8, 32.71], [-3.35, 3.26, 32.19], [-0.72, 5.89, 30.88], [-3.26, 3.35, 30.29], [-1.96, 4.66, 29.75], [-3.19, 3.44, 28.42], [-1.9, 4.75, 27.87], [-0.6, 6.05, 27.25], [-1.86, 4.81, 25.96], [-3.65, 5.34, 25.36], [-3.08, 3.54, 24.77], [-2.86, 1.43, 33.46], [-1.57, 2.72, 32.71], [-0.26, 4.03, 32.19], [-1.49, 2.81, 30.88], [-0.18, 4.12, 30.29], [-2.73, 1.57, 29.75], [-0.13, 4.2, 28.42], [-2.69, 1.65, 27.89], [-1.38, 2.96, 27.33], [-2.65, 1.71, 25.99], [-4.4, 2.24, 25.37], [-0.01, 4.25, 24.81], [0.22, 2.2, 33.46], [1.51, 3.49, 32.71], [-1.03, 0.95, 32.19], [1.59, 3.58, 30.88], [-0.95, 1.04, 30.29], [0.35, 2.35, 29.75], [-0.9, 1.1, 28.43], [0.4, 2.41, 27.91], [1.71, 3.72, 27.37], [0.44, 2.47, 26.02], [-1.33, 3.01, 25.5], [-0.84, 1.21, 24.85], [-4.4, 6.83, 33.46], [-6.97, 4.26, 32.71], [-5.66, 5.57, 32.19], [-6.89, 4.35, 30.88], [-5.58, 5.66, 30.29], [-4.27, 6.97, 29.75], [-5.51, 5.73, 28.42], [-4.21, 7.03, 27.89], [-6.75, 4.48, 27.32], [-4.17, 7.09, 25.99], [1.75, 3.78, 25.55], [-5.48, 5.87, 24.81], [-5.17, 3.74, 33.46], [-3.88, 5.03, 32.71], [-2.57, 6.34, 32.19], [-3.8, 5.12, 30.88], [-2.49, 6.44, 30.29], [-5.04, 3.89, 29.75], [-2.42, 6.52, 28.42], [-4.96, 3.96, 27.86], [-3.67, 5.27, 27.24], [-4.93, 4.02, 25.96], [-6.74, 4.56, 25.49], [-2.34, 6.66, 24.76]], "relaxed_positions_A": [[-1.93, 3.85, 6.86], [-3.85, 5.78, 8.78], [-3.85, 3.85, 9.9], [-1.93, 5.78, 9.9], [-1.93, 3.85, 11.01], [-3.85, 5.78, 12.9], [-1.93, 3.85, 16.14], [-3.85, 5.78, 18.02], [-3.85, 3.86, 19.07], [-1.92, 5.78, 19.07], [-1.93, 3.86, 20.13], [-3.83, 5.76, 22.02], [-5.78, 3.85, 6.86], [0.0, 1.92, 8.78], [-3.85, 7.7, 9.9], [-5.78, 5.78, 9.9], [-5.78, 3.85, 11.01], [0.0, 1.93, 12.9], [-5.78, 3.85, 16.14], [0.0, 1.93, 18.03], [-3.85, 7.71, 19.08], [1.93, 1.93, 19.08], [-5.77, 3.85, 20.13], [0.02, 1.94, 22.0], [1.93, 3.85, 6.86], [0.0, 5.78, 8.78], [0.0, 3.85, 9.9], [-1.93, 1.92, 9.9], [1.93, 3.85, 11.01], [-3.85, 1.93, 12.9], [1.93, 3.85, 16.14], [-3.85, 1.93, 18.02], [0.0, 3.86, 19.08], [-1.93, 1.93, 19.08], [1.93, 3.85, 20.13], [-0.02, 5.8, 22.02], [-2.19, 4.45, 33.52], [-0.9, 5.74, 32.77], [-3.44, 3.2, 32.25], [-0.82, 5.82, 30.94], [-3.36, 3.29, 30.36], [-2.05, 4.59, 29.81], [-3.24, 3.41, 28.48], [-1.93, 4.72, 27.93], [-0.62, 6.04, 27.3], [-1.84, 4.82, 26.0], [-3.61, 5.35, 25.42], [-3.06, 3.55, 24.71], [-2.96, 1.37, 33.52], [-1.67, 2.65, 32.77], [-0.36, 3.97, 32.25], [-1.59, 2.74, 30.94], [-0.28, 4.06, 30.36], [-2.82, 1.51, 29.81], [-0.17, 4.18, 28.49], [-2.71, 1.64, 27.96], [-1.4, 2.95, 27.37], [-2.62, 1.73, 26.03], [-4.37, 2.26, 25.42], [0.01, 4.27, 24.77], [0.12, 2.14, 33.52], [1.41, 3.42, 32.77], [-1.13, 0.88, 32.25], [1.49, 3.51, 30.94], [-1.05, 0.97, 30.36], [0.26, 2.28, 29.81], [-0.94, 1.09, 28.5], [0.38, 2.4, 27.97], [1.69, 3.71, 27.39], [0.47, 2.48, 26.04], [-1.3, 3.04, 25.54], [-0.8, 1.22, 24.83], [-4.5, 6.76, 33.52], [-7.06, 4.19, 32.77], [-5.75, 5.51, 32.25], [-6.98, 4.28, 30.94], [-5.67, 5.6, 30.36], [-4.37, 6.9, 29.81], [-5.55, 5.71, 28.49], [-4.24, 7.02, 27.95], [-6.78, 4.48, 27.36], [-4.14, 7.1, 26.02], [1.79, 3.81, 25.57], [-5.45, 5.89, 24.76], [-5.27, 3.68, 33.52], [-3.98, 4.96, 32.77], [-2.67, 6.28, 32.25], [-3.9, 5.05, 30.94], [-2.59, 6.37, 30.36], [-5.14, 3.82, 29.81], [-2.46, 6.49, 28.48], [-5.0, 3.95, 27.93], [-3.69, 5.26, 27.3], [-4.9, 4.03, 25.99], [-6.68, 4.57, 25.52], [-2.31, 6.66, 24.71]], "largest_force_eV_per_A": 0.041}, "notes_on_the_results": {"warnings": ["In the slab of TmOI, the elements' potentials have shifted from the bulk's by amounts that differ by 0.31 eV, and their mean places its edges."]}, "run_times": ["structure search with the learned potential PET-MAD and D3 (96 atoms): 122 s on 16 vCPUs (Intel Xeon).", "r²SCAN+rVV10 potentials and edges of a bulk crystal in our DFT code (6 atoms): 6 s on 16 vCPUs (AMD EPYC).", "HSE06 band edges of a bulk crystal in our DFT code (6 atoms): 29 s on 16 vCPUs (AMD EPYC).", "r²SCAN+rVV10 relaxation of a slab in our DFT code, 3 runs (36 to 96 atoms): 26 to 407 s each on 16 vCPUs (AMD EPYC).", "r²SCAN+rVV10 single point of a slab in our DFT code, 3 runs (36 to 96 atoms): 33 to 177 s each on 16 vCPUs (AMD EPYC, Intel Xeon)."]}